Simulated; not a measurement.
{"reaction": "B(CH3)(OCH3)2 + CH3OH → B(OCH3)3 + CH4", "what": "Protolysis in the gas: the CH3O of CH3OH takes the place of CH3 on B, and that leaves with its H.", "about": "One reaction of two uncharged molecules in the gas. The first is a precursor for atomic layer or chemical vapour deposition, a fragment of one or the product of its earlier exchanges, and the other a co-reactant, etchant, by-product or radical that it may meet. Such reactions run where doses overlap, and are only analogues of those on a surface. The reaction was listed by rule, so the same pair may react faster in another way, and its molecules may never have been made. Each is taken as a monomer, though some, such as BH3 and many of Al's, dimerise. Formulas show which atoms are joined, and no multiple bonds.", "method": {"program": "PySCF 2.15.1, in Gaussian basis sets with density fitting. Elements beyond Kr have scalar-relativistic core potentials, and lighter ones no relativity.", "search": "The learned potential OrbMol-v2 searched each molecule's shapes, conformers and spins. It sought the path from random guesses with the bonds half made, and by drawing the free molecules together, and followed each saddle down on both sides. Isomers of one complex are taken to interconvert freely.", "structures": "The lowest few forms of each molecule and the lowest path's saddles were relaxed in ωB97X-D3(BJ), in def2-TZVP with def2-SVP on C and H. So were that path's intermediates, and the reactants' complex and the deepest one where the potential binds them by over 34 kJ/mol, in one whole spin. That functional also gave the harmonic vibrations (by finite differences), the dipoles, the Mayer bond orders and the Hirshfeld charges, whose free atoms are spherical, spin-restricted Hartree–Fock ones.", "energies": "Single points on those structures in def2-TZVPD, with no counterpoise correction. ωB97M-V is the main method, and each molecule has the spin that is lowest in it. Open shells are unrestricted, and so is a singlet saddle, pair's complex or molecule with a partly filled d shell, where ωB97X-D3(BJ) finds that lower. Those states were tested for stability only in that functional, from which the others start. The d⁰ molecules of Cr, Ru and Os were tested too, unless a doubt says otherwise, but are taken as open shells only where all four functionals prefer that by 8 kJ/mol or more, since exact exchange favours it. Other singlet molecules are restricted and untested. r²SCAN has no exact exchange, and usually puts barriers too low. Spin–orbit coupling is left out, but for the levels of free O, OH and halogen atoms, which are from separate first-order PBE0 runs in our DFT code.", "CCSD(T)": "On restricted Hartree–Fock orbitals with a frozen core, in def2-TZVPP, plus MP2's change on going to def2-QZVPP. It isn't extrapolated to a complete basis. Transition metals' outer s and p shells, and the d shells of Ga to Br and In to I, are correlated in these valence bases with no counterpoise correction, which overbinds their saddles and complexes (by up to 26 kJ/mol, or 39%, in a few tests in MP2).", "thermal_terms": "Ideal gases at 1 bar, of rigid rotors with unscaled harmonic vibrations, each in one conformer. The entropy of modes under about 100 cm⁻¹ is damped by Grimme's formula. All the methods share these terms.", "rates": "Transition-state theory from the free reactants over each saddle, with Eckart's tunnelling. That is in series with their meeting, as hard spheres 5 Å across, and with the products' parting, by detailed balance with such a meeting (or for a single product, with its falling apart at kT/h). They're forward rates, in the limit of high pressure, with any complex in a steady state. An error of 10 kJ/mol changes one eightfold at 300 °C. The shared entropies' error can be tenfold too, and isn't in the spread."}, "known_errors": ["Against measurements on small molecules, ωB97M-V missed three of our five marks. Its reaction enthalpies are off by 7 kJ/mol on average (8%) in 27 cases with no transition metal, which passed, and by 20 (24%) in 14 with one, which missed. Its 16 rates of abstraction are off threefold on average, which passed. Its 12 other rates are off twentyfold, and their changes between like cases by 106%, which missed. The worst are its only two of transition metals: Ti(NMe2)4 with NH3 is ten million times too slow, for no known reason, and Fe(CO)4 with H2, which changes spin, 20,000 times too fast. Its 20 activation energies are off by 7 kJ/mol (42%), which missed. In that order CCSD(T), which lacks that Ti case, is off by 6%, 16%, elevenfold, eightfold and 21%. Four more cases have no calculated rate. Nearly all the rates are of silanes and germanes, and none is of Mo, W, Ru, Rh or Ir, nor of an exchange between centres, a silylation, an addition to an oxo or a transfer of O.", "In 47 random cases with a rate, most of them small, a separate search from other random starts gave one over ten times higher in 1 (2%), by 300,000 times, and over ten times lower in 2.", "DFT refines only the potential's lowest saddle for a stage, unless that fails. "], "molecules": {"B(CH3)(OCH3)2": {"spin": "singlet", "reacting_bonds": ["B–C 1.58 Å, order 1.20"], "charges_e": ["B +0.26"], "dipole_D": 1.51, "symmetry_number": 1}, "CH3OH": {"spin": "singlet", "reacting_bonds": ["H–O 0.96 Å, order 0.98"], "dipole_D": 1.78, "symmetry_number": 1}, "B(OCH3)3": {"spin": "singlet", "reacting_bonds": ["B–O 1.37 Å, order 1.31"], "charges_e": ["B +0.30"], "dipole_D": 0.0, "symmetry_number": 3}, "CH4": {"spin": "singlet", "reacting_bonds": ["H–C 1.10 Å, order 1.00"], "dipole_D": 0.0, "symmetry_number": 12}}, "reaction_enthalpy_at_298_K_kJ_mol": {"ωB97M-V": -124.0, "PW6B95-D3(BJ)": -126.6, "PBE0-D3(BJ)": -119.0, "r²SCAN-D4": -126.9, "CCSD(T)": -124.8, "range": "7.9 kJ/mol, 6% of their mean size", "signs": "agree"}, "of_which_zero_point_kJ_mol": -0.7, "reaction_entropy_at_298_K_J_mol_K": -36.9, "ωB97M-V_reaction_free_energy_at_1_bar_kJ_mol": {"100 °C": -110.1, "200 °C": -106.2, "300 °C": -102.2, "400 °C": -98.1}, "paths": [{"whole_spin": "singlet", "tries": 208, "path": "The lowest found. A lower one may exist.", "stages": [{"saddle_between": "the reactants' complex and the products' complex, by descents on the potential, whose saddle is like this one", "imaginary_mode_cm-1": "1436i", "enthalpy_over_the_free_reactants_at_298_K_kJ_mol": {"ωB97M-V": 136.2, "PW6B95-D3(BJ)": 140.1, "PBE0-D3(BJ)": 128.9, "r²SCAN-D4": 121.4, "CCSD(T)": 141.7, "range": "20.3 kJ/mol, 15% of their mean size", "signs": "agree"}, "of_which_zero_point_kJ_mol": -6.4, "entropy_at_298_K_J_mol_K": -169.0, "parting": ["B–C 1.86 Å, order 0.72", "H–O 1.18 Å, order 0.45"], "forming": ["B–O 1.58 Å, order 0.69", "H–C 1.43 Å, order 0.39"], "other_bonds_between_the_two": ["B–H 1.52 Å, order 0.16"], "charge_on_the_first_reactants_atoms_e": -0.12, "structure_Å": "C 0.00 0.00 0.00; H -0.98 0.42 -0.30; H 0.80 0.60 -0.47; H 0.06 -1.03 -0.38; O 0.14 -0.04 1.40; B 0.22 1.13 2.15; C -1.31 2.18 1.92; H -1.73 2.40 0.93; H -1.91 1.35 2.34; H -1.45 3.04 2.59; O 0.47 1.01 3.52; C -0.08 -0.10 4.20; H 0.22 -0.03 5.25; H -1.18 -0.11 4.14; H 0.29 -1.05 3.78; C 2.09 2.90 2.38; H 2.61 3.67 1.78; H 1.57 3.38 3.22; H 2.82 2.19 2.79; O 1.18 2.22 1.52; H 0.04 2.53 1.59"}]}], "rates": {"°C": [100, 200, 300, 400], "log10_rate_constant_cm3_per_molecule_and_s": {"ωB97M-V": [-33.6, -29.8, -27.2, -25.3], "PW6B95-D3(BJ)": [-34.1, -30.2, -27.5, -25.6], "PBE0-D3(BJ)": [-32.6, -29.0, -26.5, -24.7], "r²SCAN-D4": [-31.5, -28.1, -25.8, -24.1], "CCSD(T)": [-34.4, -30.4, -27.7, -25.7], "range": [2.9, 2.3, 1.9, 1.6]}, "ωB97M-V_log10_chance_per_collision": [-24.3, -20.5, -17.9, -16.1], "ωB97M-V_limited_at_300_°C_by": "a saddle", "ωB97M-V_tunnelling_factor_at_the_highest_saddle": [5.7, 2.6, 1.8, 1.5]}, "run_times": ["search over shapes, conformers and spins, with the learned potential OrbMol-v2, 4 runs (5 to 16 atoms): 9 to 72 s each on 4 vCPUs (AMD EPYC, Intel Xeon).", "ωB97X-D3(BJ) relaxations and vibrations, and single points in four functionals, in PySCF, 2 runs (15 to 16 atoms): 332 to 466 s each on 8 vCPUs (AMD EPYC).", "ωB97X-D3(BJ) relaxations and vibrations, and single points in four functionals, in PySCF, 2 runs (5 to 6 atoms): 15 to 31 s each on 4 vCPUs (AMD EPYC).", "search for a reaction's path, with the learned potential OrbMol-v2, 2 runs (21 atoms): 650 to 764 s each on 16 vCPUs (AMD EPYC).", "ωB97X-D3(BJ) saddle search and vibrations, and single points in four functionals, in PySCF (21 atoms): 1,086 s on 8 vCPUs (AMD EPYC).", "CCSD(T) in a triple-zeta basis, and MP2 in that and a quadruple-zeta one, in PySCF (21 atoms): 3,117 s on 32 vCPUs (AMD EPYC).", "CCSD(T) in a triple-zeta basis, and MP2 in that and a quadruple-zeta one, in PySCF, 2 runs (15 to 16 atoms): 836 to 1,690 s each on 16 vCPUs (AMD EPYC).", "CCSD(T) in a triple-zeta basis, and MP2 in that and a quadruple-zeta one, in PySCF, 2 runs (5 to 6 atoms): 7 to 21 s each on 4 vCPUs (AMD EPYC)."]}